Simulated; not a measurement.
{"reaction": "RhCl(PF3)2 + N2H4 → Rh(NH2)2Cl(PF3)2", "what": "Oxidative addition in the gas: the metal inserts into the N–NH2 bond of N2H4.", "about": "One reaction of two uncharged molecules in the gas. The first is a precursor for atomic layer or chemical vapour deposition, a fragment of one or the product of its earlier exchanges, and the other a co-reactant, etchant, by-product or radical that it may meet. Such reactions run where doses overlap, and are only analogues of those on a surface. The reaction was listed by rule, so the same pair may react faster in another way, and its molecules may never have been made. Each is taken as a monomer, though some, such as BH3 and many of Al's, dimerise. Formulas show which atoms are joined, and no multiple bonds.", "method": {"program": "PySCF 2.15.1, in Gaussian basis sets with density fitting. Elements beyond Kr have scalar-relativistic core potentials, and lighter ones no relativity.", "search": "The learned potential OrbMol-v2 searched each molecule's shapes, conformers and spins. It sought the path from random guesses with the bonds half made, and by drawing the free molecules together, and followed each saddle down on both sides. Isomers of one complex are taken to interconvert freely.", "structures": "The lowest few forms of each molecule and the lowest path's saddles were relaxed in ωB97X-D3(BJ), in def2-TZVP with def2-SVP on C and H. So were that path's intermediates, and the reactants' complex and the deepest one where the potential binds them by over 34 kJ/mol, in one whole spin. That functional also gave the harmonic vibrations (by finite differences), the dipoles, the Mayer bond orders and the Hirshfeld charges, whose free atoms are spherical, spin-restricted Hartree–Fock ones.", "energies": "Single points on those structures in def2-TZVPD, with no counterpoise correction. ωB97M-V is the main method, and each molecule has the spin that is lowest in it. Open shells are unrestricted, and so is a singlet saddle, pair's complex or molecule with a partly filled d shell, where ωB97X-D3(BJ) finds that lower. Those states were tested for stability only in that functional, from which the others start. The d⁰ molecules of Cr, Ru and Os were tested too, unless a doubt says otherwise, but are taken as open shells only where all four functionals prefer that by 8 kJ/mol or more, since exact exchange favours it. Other singlet molecules are restricted and untested. r²SCAN has no exact exchange, and usually puts barriers too low. Spin–orbit coupling is left out, but for the levels of free O, OH and halogen atoms, which are from separate first-order PBE0 runs in our DFT code.", "thermal_terms": "Ideal gases at 1 bar, of rigid rotors with unscaled harmonic vibrations, each in one conformer. The entropy of modes under about 100 cm⁻¹ is damped by Grimme's formula. All the methods share these terms.", "rates": "Transition-state theory from the free reactants over each saddle, with Eckart's tunnelling. That is in series with their meeting, as hard spheres 5 Å across, and with the products' parting, by detailed balance with such a meeting (or for a single product, with its falling apart at kT/h). They're forward rates, in the limit of high pressure, with any complex in a steady state. An error of 10 kJ/mol changes one eightfold at 300 °C. The shared entropies' error can be tenfold too, and isn't in the spread."}, "known_errors": ["Against measurements on small molecules, ωB97M-V missed three of our five marks. Its reaction enthalpies are off by 7 kJ/mol on average (8%) in 27 cases with no transition metal, which passed, and by 20 (24%) in 14 with one, which missed. Its 16 rates of abstraction are off threefold on average, which passed. Its 12 other rates are off twentyfold, and their changes between like cases by 106%, which missed. The worst are its only two of transition metals: Ti(NMe2)4 with NH3 is ten million times too slow, for no known reason, and Fe(CO)4 with H2, which changes spin, 20,000 times too fast. Its 20 activation energies are off by 7 kJ/mol (42%), which missed. In that order CCSD(T), which lacks that Ti case, is off by 6%, 16%, elevenfold, eightfold and 21%. Four more cases have no calculated rate. Nearly all the rates are of silanes and germanes, and none is of Mo, W, Ru, Rh or Ir, nor of an exchange between centres, a silylation, an addition to an oxo or a transfer of O.", "In 47 random cases with a rate, most of them small, a separate search from other random starts gave one over ten times higher in 1 (2%), by 300,000 times, and over ten times lower in 2.", "DFT refines only the potential's lowest saddle for a stage, unless that fails. "], "molecules": {"RhCl(PF3)2": {"spin": "singlet", "charges_e": ["Rh +0.13"], "dipole_D": 2.99, "symmetry_number": 1}, "N2H4": {"spin": "singlet", "reacting_bonds": ["N–N 1.42 Å, order 1.08"], "charges_e": ["N -0.23"], "dipole_D": 2.04, "symmetry_number": 2}, "Rh(NH2)2Cl(PF3)2": {"search": "This form is from a further search, which tried other starts in this spin. It's 54 kJ/mol under the first search's in ωB97M-V, from which the path was sought.", "spin": "singlet", "other_spins_over_it_kJ_mol": {"triplet": {"ωB97M-V": 54.2, "PW6B95-D3(BJ)": 46.4, "PBE0-D3(BJ)": 43.9, "r²SCAN-D4": 44.0}}, "reacting_bonds": ["Rh–N 2.02 Å, order 1.02", "Rh–N 1.93 Å, order 1.05"], "charges_e": ["Rh +0.32"], "dipole_D": 3.09, "symmetry_number": 1}}, "the_parted_bond_in_the_product": "N–N 3.11 Å, order 0.07", "reaction_enthalpy_at_298_K_kJ_mol": {"ωB97M-V": -43.5, "PW6B95-D3(BJ)": -41.6, "PBE0-D3(BJ)": -44.6, "r²SCAN-D4": -82.8, "range": "41.2 kJ/mol, 78% of their mean size", "signs": "agree"}, "of_which_zero_point_kJ_mol": -1.8, "reaction_entropy_at_298_K_J_mol_K": -165.6, "ωB97M-V_reaction_free_energy_at_1_bar_kJ_mol": {"100 °C": 18.4, "200 °C": 34.7, "300 °C": 50.6, "400 °C": 66.2}, "paths": [{"whole_spin": "singlet", "tries": 240, "path": "The lowest found. A lower one may exist.", "stages": [{"saddle_between": "the reactants' complex and the product, by descents on the potential, whose saddle is like this one", "imaginary_mode_cm-1": "693i", "enthalpy_over_the_free_reactants_at_298_K_kJ_mol": {"ωB97M-V": 61.3, "PW6B95-D3(BJ)": 52.7, "PBE0-D3(BJ)": 50.8, "r²SCAN-D4": 7.0, "range": "54.3 kJ/mol, 126% of their mean size", "signs": "agree"}, "of_which_zero_point_kJ_mol": -4.1, "entropy_at_298_K_J_mol_K": -177.6, "parting": ["N–N 2.05 Å, order 0.55"], "forming": ["Rh–N 2.21 Å, order 0.59", "Rh–N 1.99 Å, order 0.73"], "charge_on_the_first_reactants_atoms_e": -0.02, "spin_on_them": 0.41, "structure_Å": "Rh 0.00 0.00 0.00; Cl -0.48 1.41 1.82; F 3.17 -0.66 0.02; P 2.03 0.13 0.75; F 2.70 1.53 0.77; F 2.32 -0.32 2.20; F 0.82 -2.88 -1.19; P 0.45 -1.41 -1.55; F -0.69 -1.70 -2.59; F 1.60 -1.12 -2.54; N -0.80 1.59 -1.32; H -1.21 2.32 -0.74; H -1.36 1.49 -2.15; N -1.93 0.13 -0.46; H -2.51 0.68 0.17; H -2.42 -0.19 -1.28"}], "lowest_complexes_found": [{"what": "the reactants' complex", "enthalpy_over_the_free_reactants_at_298_K_kJ_mol": {"ωB97M-V": -158.2, "PW6B95-D3(BJ)": -150.3, "PBE0-D3(BJ)": -155.5, "r²SCAN-D4": -158.1, "range": "7.9 kJ/mol, 5% of their mean size", "signs": "agree"}, "entropy_at_298_K_J_mol_K": -170.0, "parting": ["N–N 1.44 Å, order 1.08"], "forming": ["Rh–N 2.15 Å, order 0.45", "Rh–N 2.97 Å, order 0.04"], "charge_on_the_first_reactants_atoms_e": -0.21}]}], "rates": {"°C": [100, 200, 300, 400], "log10_rate_constant_cm3_per_molecule_and_s": {"ωB97M-V": [-24.1, -22.1, -20.8, -19.8], "PW6B95-D3(BJ)": [-22.9, -21.2, -20.0, -19.1], "PBE0-D3(BJ)": [-22.7, -21.0, -19.8, -19.0], "r²SCAN-D4": [-16.5, -16.2, -15.8, -15.6], "range": [7.6, 5.9, 5.0, 4.2]}, "ωB97M-V_log10_chance_per_collision": [-14.7, -12.8, -11.5, -10.5], "ωB97M-V_limited_at_300_°C_by": "a saddle", "ωB97M-V_tunnelling_factor_at_the_highest_saddle": [1.4, 1.2, 1.1, 1.1]}, "doubts": ["A single product has to lose its energy in collisions, so at a reactor's low pressure the rate can be far lower, or the product may fall apart in another way.", "Some of these results are doubtful; see the notes after them."], "notes_on_the_results": {"doubts": ["In ωB97X-D3(BJ) Rh(NH2)2Cl(PF3)2 has a singlet form at least 92 kJ/mol lower, in which a new P–N bond has formed, so it may not last.", "The singlet saddle mixes spins (⟨S²⟩ is 0.23 in ωB97M-V, for 0), so one determinant describes it poorly, and nothing was projected out.", "At 100 °C and 1 bar a complex's free energy in ωB97M-V is 94 kJ/mol under both the free reactants' and the products'. So once collisions have cooled it the pair can be held there, and the products may come far more slowly than this rate, which counts only free reactants."]}, "run_times": ["search over shapes, conformers and spins, with the learned potential OrbMol-v2, 3 runs (6 to 16 atoms): 16 to 74 s each on 4 vCPUs (AMD EPYC, Intel Xeon).", "ωB97X-D3(BJ) relaxations and vibrations, and single points in four functionals, in PySCF, 3 runs (10 to 16 atoms): 1,721 to 6,302 s each on 16 vCPUs (AMD EPYC, Intel Xeon).", "ωB97X-D3(BJ) relaxations and vibrations, and single points in four functionals, in PySCF (6 atoms): 35 s on 4 vCPUs (AMD EPYC).", "search for a reaction's path, with the learned potential OrbMol-v2, 4 runs (16 atoms): 413 to 753 s each on 16 vCPUs (AMD EPYC, Intel Xeon).", "ωB97X-D3(BJ) saddle search and vibrations, and single points in four functionals, in PySCF, 2 runs (16 atoms): 5,881 to 21,338 s each on 16 vCPUs (AMD EPYC).", "ωB97X-D3(BJ) relaxation of a complex, its vibrations, and single points in four functionals, in PySCF (16 atoms): 2,861 s on 16 vCPUs (AMD EPYC)."]}